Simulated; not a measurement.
{"formula": "Sr3CdRhO6", "space_group": "R-3c", "property": "magnetic ground state among collinear orders", "method": {"name": "r²SCAN", "program": "dft", "known_error": "On insulators without a U in our tests, it told rightly whether a magnet has a net moment or is an antiferromagnet in 124 of 135, missed measured ordered moments by 0.4 μB on average, and gave an order to 9 of 22 that really have none. Its competing phases and elements may have used any of our builds. Put on one zero, their energies agreed within 0.13 meV per atom in nine of ten, but about one magnetic run in fifty ended in another state."}, "notes": ["The moments are spins alone, and a site's is that within a sphere whose radius is about 0.4 of its atom's shortest bond. That holds only a third to three quarters of a 4d or 5d ion's spin."], "caution": "Some of these results are doubtful; see the notes after them.", "values": {"magnetic_order": "ferromagnetic", "kind_of_order_is_decided_in_this_method": true, "net_moment_μB_per_formula_unit": 1.0, "magnetisation_T": 0.075, "site_moments_μB": {"Rh": 0.51, "O": [0.07, 0.02]}, "list_of_orders": [{"order": "parallel spins", "energy_meV_per_magnetic_atom": 0}, {"order": "spins opposed in none of the Rh–Rh pairs at 5.78 Å, 2/3 at 5.88 Å and 2/3 at 6.76 Å", "energy_meV_per_magnetic_atom": 3.7}, {"order": "spins opposed in half of the Rh–Rh pairs at 5.78 Å, half at 5.88 Å and 1/3 at 6.76 Å", "energy_meV_per_magnetic_atom": 4.9}, {"order": "spins opposed in half of the Rh–Rh pairs at 5.78 Å, 1/6 at 5.88 Å and 1/3 at 6.76 Å", "energy_meV_per_magnetic_atom": 6.4}, {"order": "spins opposed in all of the Rh–Rh pairs at 5.78 Å, 1/3 at 5.88 Å and 2/3 at 6.76 Å", "energy_meV_per_magnetic_atom": 14.8}]}, "structure": {"cell": {"a": 9.629, "c": 11.569}, "sites": [["Sr", "18e", 0.3639, 0, 0.25], ["Cd", "6a", 0, 0, 0.25], ["Rh", "6b", 0, 0, 0], ["O", "36f", 0.0221, 0.178, 0.3953]], "relaxed_in": "r²SCAN", "starting_structure": "a guess, made by putting other elements into another crystal's structure, and relaxing or resizing it with learned potentials"}, "ground_state": {"method": "r²SCAN", "program": "dft", "energy_above_hull_meV_per_atom": 0}, "notes_on_the_results": {"notes": ["By their coarse meshes of k-points, the list's energies can be several meV off.", "This is the lowest state found from ten collinear starts. The list's distances and energies, per Rh, are from rougher runs with fewer k-points, on the structure to which parallel spins first relaxed. With the two compared states relaxed and with the full k-points, the best other state of short period lies 5.9 meV per Rh higher. An order that turns over less often, as with two layers up and two down, or unevenly, as with one spin in four, lies closer to parallel spins, at +4.8 meV per Rh with the full k-points, but isn't counted as the best other state. The list leaves out further states, from +26 up.", "Parallel spins gain 17.1 meV per Rh on leaving the crystal's symmetry, under which the electrons share a degenerate level's orbitals equally. That comes from filling some of those orbitals rather than others, together with the distortion, and mostly from the filling if the atoms hardly move.", "A distortion to a lower symmetry strains the crystal by up to 0.7% and shifts atoms by up to 0.04 Å, which is averaged out in the structure that is given. Before that averaging, Rh has 6 O (4 at 2.01 and 2 at 2.05 Å).", "Without a U, the gap in r²SCAN of a compound with moments on an open d shell can be several times too narrow.", "The ground state leaves out spin–orbit coupling, which is strong on Rh, and can change or remove the moments, and with them the order and any gap."]}}